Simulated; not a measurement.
{"material": "amorphous As₃₀Ge₁₉S₃₆.₂Se₁₄.₈", "family": "chalcogenide glasses", "design": {"Ge": 19, "As": 30, "Sb": 0, "Si": 0, "Ga": 0, "chalcogens": {"S": 71, "Se": 29}}, "nominal_atomic_percent": {"As": 30, "Ge": 19, "S": 36.21, "Se": 14.79}, "method": "One small cell of this glass, which a learned potential quenched from the melt. r²SCAN-D3 in the DFT code relaxed the atoms without spin, in a cell whose volume the potential had set, and HSE06 was run on the result. A gap lies between a cell's highest filled and lowest empty levels at Γ. The gap without tail states leaves about four orbitals per hundred atoms out of each band. The formation energy is from the elements' crystals, with no correction. The quench is many orders of magnitude faster than any real melt's, and the glass has no hydrogen or pores, so a deposited film may be denser or lighter. This composition may crystallise or unmix when it is really melted. In tests r²SCAN-D3 lowered the potential's resting cells by 20 to 75 meV/atom, so the potential's structures are approximate.", "check_against_measurements": "None of these values has been checked against measurements.", "atoms_in_the_cell": {"As": 24, "Ge": 15, "S": 29, "Se": 11}, "shows_crystalline_order": false, "formation_energy_ev_per_atom": -0.132, "r2scan_gap_ev": 1.051, "r2scan_gap_without_tail_states_ev": 1.859, "hse06_gap_ev": 1.442, "hse06_gap_without_tail_states_ev": 2.388, "relaxation": {"converged": true, "steps": 9, "energy_change_ev": -1.048, "largest_force_left_ev_per_angstrom": 0.054}, "structure_from_the_learned_potential": {"cubic_cell_side_angstrom": 13.103, "positions_angstrom": {"As": [[0.707, 8.033, 4.412], [8.27, 4.186, 4.243], [10.452, 12.185, 12.284], [0.101, 3.601, 1.716], [0.063, 5.721, 7.205], [11.316, 8.063, 4.476], [8.031, 2.558, 2.256], [3.766, 5.389, 6.014], [1.591, 2.004, 6.629], [0.716, 5.589, 4.819], [1.843, 6.916, 11.811], [5.149, 0.946, 7.084], [11.104, 7.91, 7.001], [1.283, 3.402, 12.49], [8.23, 2.567, 11.177], [8.969, 1.016, 8.161], [5.729, 9.421, 8.465], [8.069, 12.419, 9.808], [12.945, 3.263, 7.903], [3.718, 3.124, 7.324], [11.459, 5.607, 3.997], [6.31, 5.879, 4.145], [10.33, 11.444, 9.91], [3.432, 10.409, 8.731]], "Ge": [[9.078, 0.884, 3.801], [11.971, 0.533, 2.268], [6.49, 5.29, 12.072], [5.642, 0.083, 3.643], [5.58, 9.778, 3.05], [6.085, 8.548, 10.76], [8.229, 10.036, 4.656], [4.579, 7.498, 0.72], [4.837, 2.704, 10.471], [12.838, 12.924, 12.164], [9.656, 9.095, 9.991], [10.912, 1.363, 5.395], [1.193, 8.823, 6.675], [12.604, 9.509, 11.913], [3.628, 12.898, 8.657]], "S": [[0.065, 1.878, 11.284], [0.868, 8.377, 0.16], [8.641, 4.713, 11.766], [5.264, 3.46, 12.522], [2.882, 10.271, 6.556], [10.143, 12.423, 2.487], [12.823, 0.833, 4.3], [11.269, 3.372, 6.381], [5.643, 6.384, 10.316], [4.452, 4.566, 4.03], [4.012, 8.214, 2.759], [5.889, 1.912, 2.381], [4.054, 0.47, 5.182], [7.535, 12.574, 4.708], [6.577, 6.495, 0.846], [1.51, 0.436, 8.254], [0.576, 12.767, 1.133], [3.047, 5.922, 0.318], [0.312, 5.221, 11.547], [3.22, 3.837, 9.396], [5.971, 9.801, 5.221], [4.749, 11.689, 2.247], [10.639, 12.966, 7.052], [0.603, 11.221, 10.923], [8.124, 8.87, 11.625], [11.303, 2.46, 1.334], [7.727, 2.754, 5.694], [9.037, 8.488, 7.896], [10.988, 10.244, 0.187]], "Se": [[6.833, 2.998, 9.227], [1.816, 7.045, 8.141], [7.769, 9.492, 2.264], [4.573, 9.388, 12.371], [11.594, 7.831, 10.537], [7.0, 11.399, 7.948], [12.335, 9.94, 7.383], [10.213, 2.138, 9.878], [5.995, 6.119, 6.53], [4.239, 0.444, 10.86], [12.095, 5.75, 1.697]]}}, "structure_relaxed_by_dft": {"cubic_cell_side_angstrom": 13.103, "positions_angstrom": {"As": [[0.621, 7.723, 4.441], [8.228, 4.396, 4.252], [10.324, 12.22, 12.272], [0.076, 3.516, 1.799], [0.104, 5.511, 7.169], [11.239, 7.66, 4.692], [8.059, 2.812, 2.284], [3.827, 5.426, 5.848], [1.513, 1.795, 6.677], [0.918, 5.311, 4.852], [1.757, 6.927, 11.839], [5.156, 0.942, 7.092], [11.163, 7.752, 7.261], [1.29, 3.341, 12.641], [8.123, 2.584, 11.215], [8.951, 1.122, 8.125], [5.683, 9.445, 8.368], [8.081, 12.501, 9.729], [13.053, 3.177, 8.041], [3.606, 2.996, 7.242], [11.582, 5.213, 4.069], [6.325, 5.978, 3.929], [10.376, 11.569, 9.862], [3.379, 10.305, 8.701]], "Ge": [[9.084, 1.169, 3.842], [11.925, 0.504, 2.372], [6.434, 5.326, 11.944], [5.745, 0.23, 3.69], [5.716, 9.933, 2.988], [6.129, 8.603, 10.635], [8.378, 10.242, 4.516], [4.539, 7.586, 0.667], [4.844, 2.559, 10.447], [12.722, 12.948, 12.305], [9.684, 9.227, 9.925], [10.949, 1.429, 5.472], [1.207, 8.631, 6.661], [12.575, 9.575, 12.008], [3.642, 12.791, 8.627]], "S": [[0.069, 1.863, 11.392], [0.767, 8.353, 0.227], [8.579, 4.756, 11.702], [5.179, 3.513, 12.427], [2.917, 10.046, 6.495], [10.021, 12.548, 2.58], [12.827, 0.877, 4.373], [11.212, 3.348, 6.644], [5.61, 6.439, 10.201], [4.341, 4.822, 3.79], [4.058, 8.439, 2.64], [5.951, 2.034, 2.411], [4.108, 0.239, 5.23], [7.639, 12.78, 4.751], [6.488, 6.477, 0.752], [1.482, 0.216, 8.291], [0.509, 12.714, 1.255], [2.983, 6.001, 0.37], [0.33, 5.114, 11.583], [3.206, 3.628, 9.368], [6.132, 9.878, 5.137], [4.893, 11.885, 2.237], [10.624, 13.022, 7.092], [0.61, 11.291, 11.093], [8.144, 8.834, 11.536], [11.288, 2.383, 1.354], [7.685, 2.948, 5.756], [9.073, 8.548, 7.863], [10.92, 10.316, 0.208]], "Se": [[6.789, 2.989, 9.183], [1.801, 6.905, 8.216], [7.867, 9.607, 2.161], [4.541, 9.385, 12.241], [11.611, 7.961, 10.549], [7.013, 11.39, 7.896], [12.372, 9.861, 7.216], [10.17, 2.071, 10.034], [5.966, 6.362, 6.281], [4.335, 0.291, 10.866], [12.173, 5.674, 1.738]]}}, "run_times": ["a learned potential's quench at 0.5 K/ps in LAMMPS, 4 melts to a run, 4 runs (399 to 400 atoms): 4,673 to 6,244 s each on 4 vCPUs (AMD EPYC, Intel Xeon).", "a learned potential's quench of 6 small cells in LAMMPS (80 atoms): 325 s on 4 vCPUs (AMD EPYC).", "r²SCAN-D3 relaxation, 6 runs (79 to 81 atoms): 77 to 177 s each on 16 vCPUs (AMD EPYC, Intel Xeon).", "r²SCAN-D3 single point, 6 runs (79 to 81 atoms): 8 to 22 s each on 16 vCPUs (AMD EPYC, Intel Xeon).", "HSE06 single point, 6 runs (79 to 81 atoms): 23 to 53 s each on 16 vCPUs (AMD EPYC, Intel Xeon)."]}